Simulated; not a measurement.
{"film": "amorphous Ga–Zn oxide (Ga:Zn = 1:1)", "defect": "an added N₂ molecule", "series": "N₂ molecules in amorphous Ga–Zn oxide (Ga:Zn = 1:1), from site to site", "method": "Plane-wave PAW DFT in our DFT code, at the one k-point (¼, ¼, ¼) and at the film's own fixed lattice. r²SCAN found the structures, with the middle of a smooth cutoff at 330 eV in the searches and then at 540 eV. HSE06, DD-PBE0 and HISS are single points at those structures, at 510 eV. DD-PBE0 has 1/ε∞ = 0.306 of exact exchange, by the film's calculated ε∞, and HISS is a double range-separated hybrid. An even number of electrons was relaxed without spin, and then tested for a lower magnetic state in r²SCAN, but not in the hybrids. \"HSE06, relaxed\" is no single point, but has each structure converged again in HSE06. At each charge DFT relaxed starting structures about the site. Where a first round of those gave a form of the wanted sort, with an even number of electrons, a learned potential proposed more. The lowest form of that sort was taken, which needn't be the lowest in the cell. Where hops were searched, it then settled, step by step, into any lower minimum that it reaches with its charge kept, either over less than 0.2 eV or, if that minimum is no hop away, by a way no higher than its lowest hop. The film wasn't annealed about it. Only whole, neutral N₂ was searched. The first starts lay within about 3.5 Å of the chosen O, and were followed wherever they relaxed to. No dispersion correction was added, which would lower a molecule's energy in the film. Its turning and rattling are treated as harmonic vibrations, which is crude in a wide void. A hop moves the defect by over 1.5 Å, or changes which anions are bonded to each other. It keeps its charge all the way, and in r²SCAN has a barrier back of at least 0.15 eV. Ways on which the charge leaves for a band weren't aimed at, and don't count. A hop may only cross the void that it's in, and leaving that can take several times as much, so the lowest doesn't show how mobile it is. It starts beside its cell's widest void, so the barriers to leaving that are probably higher than those between narrower places. A hop's barrier is r²SCAN's highest saddle over the start, with no zero-point energy or correction for images. Where it has several, those within 0.1 eV of that one were tested too, and some lower ones, as where its prefactor is large. Its rate adds the waiting time over any of them that lengthens the wait by a quarter or more in some method. An untested one may still be the slowest. A rate is along that one way, and counts no time in any minimum but the start. A hop's end may fall further. A single hop may be undone, so these aren't the activation energies of diffusion. Climbing-image nudged elastic bands (NEBs) ran towards the likeliest neighbouring minima. A saddle was sought at each hump, and any that converged was relaxed down both sides, until saddles, or NEBs with no hump, joined the two ends, or a few rounds had run. The lowest hops found are given, with each sort of end in turn. Rates are from harmonic transition-state theory with quantum modes and no thermal expansion, times Skodje and Truhlar's tunnelling factor for a parabolic barrier. A prefactor is one saddle's rate divided by exp(−barrier/kT), so it includes the zero-point energy, which the barrier leaves out. Every method's rate has r²SCAN's prefactor, in which any other mode within 15 cm⁻¹ of zero counts as 15. The modes are the whole cell's, at the lower cutoff. Structures and charges are r²SCAN's. A way that was still unjoined after a few rounds of NEBs was dropped, unless those put it under every joined hop, in which case more were run. In, Ga and Zn count as bonded to O, F or N within 2.65, 2.35 and 2.5 Å, and to Cl within 0.35 more. Two anions are bonded within 2.1 Å, or 2.3 with Cl. A metal's count of O leaves out an added O₂. Its bond to O is broken or made if it passes that length by 0.15 Å on both sides.", "film's_making": "The film is modelled by 8 cubic, periodic and stoichiometric cells of 162 atoms, with no surface and no hydrogen of their own. A learned potential cooled each from a melt, at 10 K/ps from 1,900 to 700 K, at no pressure. r²SCAN relaxed the cells to zero pressure, though a cube keeps a shear stress of about 1 GPa, and aged them: it put a vacancy (neutral, and +2) or a proton at each O, or a hydride beside each metal atom, relaxed, undid that and relaxed again, and kept any form that was over 0.04 eV lower with no O–O or metal–metal bond. A wider search can still find lower ones. A sputtered or ALD film isn't made so, and its structure may differ.", "known_errors": "At 14 sites of seven such defects in two compositions, r²SCAN's search was repeated with about twice the starts and paths. Two, of F and Cl in an O's place, found lower starts and hadn't ended. Of the others' 14 lowest barriers, eight stayed within 0.05 eV, and six fell, by 3 to 23%, so a lower hop is often missed. Converged again in cells four times as large, in r²SCAN at the lower cutoff, 13 barriers moved by 0.06 eV (root mean square; 4% of their mean), and one of them by about 20%. Another, which moves 26 atoms, didn't converge there. At the same structures, 94 r²SCAN barriers, none of them O₂'s, differed in VASP by 0.05 eV (root mean square; 4% of their mean), and the oxide ion's by 9%. Against the RPA at the same structures, 131 barriers of F, Cl, N₂ and the oxide ion differed by 8% in r²SCAN, 4% in HSE06, 5% in DD-PBE0 and 14% in HISS (root mean squares, over their mean of 1.3 eV). These defects' prefactors weren't tested, and nor was the harmonic approximation.", "lab_check": "We know of no measured barrier or rate that is surely this defect's, so these values are unchecked.", "cell": {"atoms": "Ga36 Zn36 O90", "side_Å": 12.64, "film's_density_g/cm³": 5.17}, "site": "cell 4, site 159, an O that was chosen beside its cell's widest void", "charges": [{"charge": "0", "start": {"it_is": "an N₂ molecule", "bonds": ["N–N at 1.095 Å"], "its_anions": [{"atom": "N", "its_metals_(and_how_many_O_each_has)": "Zn at 2.33 Å (5 O)", "Bader_charge_e": -0.07}, {"atom": "N", "its_metals_(and_how_many_O_each_has)": "none", "Bader_charge_e": -0.02}]}, "search": "12 relaxations at neighbouring places, 8 NEBs and 5 saddles, some of which may be the same", "hops": [{"hop": "N₂ moves to another place", "its_move_Å": 4.69, "saddles_on_the_way": 2, "film's_change": {"furthest_move": "N by 4.96 Å", "move_over_0.5_Å": "2 N, 2 Zn, 4 O and 1 Ga", "bonds_broken": "6 Zn–O", "bonds_made": "6 Zn–O"}, "saddle": {"its_unstable_mode_moves_most": "N", "bonds": ["N–N at 1.097 Å"], "its_anions": [{"atom": "N", "its_metals_(and_how_many_O_each_has)": "none", "Bader_charge_e": 0.0}, {"atom": "N", "its_metals_(and_how_many_O_each_has)": "Zn at 2.37 Å (4 O)", "Bader_charge_e": -0.08}], "atoms_within_3.5_Å_of_the_moving_N_xyz": "N 0.00 0.00 0.00; N -0.36 -0.98 -0.34; O -0.01 0.80 -2.38; Ga -1.34 -0.25 2.30; O -1.88 1.30 1.51; O 2.16 -1.42 -1.14; O -0.70 -1.98 2.02; O 0.36 0.11 2.97; Zn 0.93 2.31 -1.73; Zn 0.98 -2.93 -0.37; Ga 1.15 -1.65 2.40; O -2.93 0.54 -1.03; O 2.64 -0.60 1.67; Zn 1.61 -0.16 -2.75; Ga -1.82 0.91 -2.49", "imaginary_wavenumber_cm⁻¹": 38}, "end": {"it_is": "an N₂ molecule", "bonds": ["N–N at 1.097 Å"], "its_anions": [{"atom": "N", "its_metals_(and_how_many_O_each_has)": "none", "Bader_charge_e": -0.07}, {"atom": "N", "its_metals_(and_how_many_O_each_has)": "none", "Bader_charge_e": -0.01}]}, "end_over_the_start_eV": {"r²SCAN": 0.32, "HSE06": 0.29, "DD-PBE0": 0.24, "HISS": 0.18, "HSE06, relaxed": 0.29}, "barrier_eV": {"r²SCAN": 0.77, "HSE06": 0.71, "DD-PBE0": 0.63, "HISS": 0.51, "HSE06, relaxed": 0.72}, "barrier's_range_across_methods": {"eV": 0.26, "percent_of_their_mean": 39}, "zero-point_change_eV": 0.11, "rates": {"100 °C": {"prefactor_THz": 0.038, "log10_of_the_rate_per_second": {"r²SCAN": 0.2, "HSE06": 1.0, "DD-PBE0": 2.0, "HISS": 3.7, "HSE06, relaxed": 0.8}, "range_in_decades": 3.6}, "250 °C": {"prefactor_THz": 0.064, "log10_of_the_rate_per_second": {"r²SCAN": 3.4, "HSE06": 4.0, "DD-PBE0": 4.7, "HISS": 5.9, "HSE06, relaxed": 3.9}, "range_in_decades": 2.5}, "400 °C": {"prefactor_THz": 0.08, "log10_of_the_rate_per_second": {"r²SCAN": 5.1, "HSE06": 5.6, "DD-PBE0": 6.2, "HISS": 7.1, "HSE06, relaxed": 5.5}, "range_in_decades": 2.0}}}], "barriers_of_the_other_hops_that_were_found,_in_r²SCAN_at_the_lower_cutoff_eV": [1.62, 2.51, 2.55]}], "note_on_the_runs": "A run of rough relaxations has up to four, with the time of all and the steps of the longest.", "run_times": ["rough r²SCAN relaxations of a search, in our DFT code, 3 runs (164 atoms): 737 to 814 s each on 4 vCPUs (AMD EPYC, AMD EPYC 9755).", "rough r²SCAN bands, with their saddles and descents, in our DFT code, 9 runs (164 atoms): 231 to 5,957 s each on 4 vCPUs (AMD EPYC, AMD EPYC 9755, Intel Xeon).", "r²SCAN saddle search and single point, in our DFT code (164 atoms): 544 s on 8 vCPUs (Intel Xeon).", "single points in HSE06, DD-PBE0, HISS, with the search for lower states, in our DFT code, 2 runs (164 atoms): 59 to 73 s each on one H100.", "HSE06 saddle search and single point, in our DFT code (164 atoms): 33 s on one H100.", "r²SCAN relaxation and single point, in our DFT code (164 atoms): 417 s on 8 vCPUs (Intel Xeon).", "HSE06 relaxation and single point, in our DFT code (164 atoms): 31 s on one H100.", "the whole cell's rough r²SCAN force constants, by finite differences, in our DFT code, 2 runs (164 atoms): 180 to 272 s each on one H100."]}